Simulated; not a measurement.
{"material": "I-42d CuInTe₂(103) on R-3m Ba₃Nb₂O₈(01-15)", "family": "junctions of semiconductors and insulators", "design": {"substrate": "Ba3Nb2O8", "film": "CuInTe2", "fit": 1}, "method": "One abrupt interface between two stoichiometric slabs in vacuum, at 0 K, with the film strained to the substrate. Indices are on the axes of each space group's standard setting. Each crystal was relaxed beforehand in r²SCAN+rVV10 in VASP. The learned potential PET-MAD ranked its faces and endings, and with D3 chose the arrangement, and but for magnetic metals and some other magnets set the film's thinning and inner displacements and each slab's far face, which DFT holds as they are. r²SCAN+rVV10 in our DFT code (PAW, 480 eV, dipole correction) relaxed up to 6 Å on each side of the interface, and the same atoms of each slab alone, for up to three pairs of endings. The values are those of the pair with the highest work of separation less the cost of its two cuts, which is the potential's less what the bare slabs gain in DFT. Band edges are those of the unstrained bulk crystals in HSE06, plus any spin–orbit shift from r²SCAN in VASP, lined up by the atoms' potentials in each slab's middle, and followed to the interface along any field there.", "check_against_measurements": {"summary": "The valence offsets were compared with published measurements on 103 pairs, whatever face was measured, and the conduction offsets on 40, many of them derived from measured gaps. They were 0.91 and 0.93 eV off (root mean square). Half of the valence offsets were within 0.38 eV, but 19 missed by over 1 eV, and the worst by 3.9 eV. Sorted afterwards, those with a face that is said to be made neutral by a partly filled plane, or with a warning of a field, did no better than predicting no change, and those with a gap of over 6 eV were about 1.2 eV off. The work and the dipole are unchecked. About a fifth of the library was added after this comparison: most of its magnets, ordered alloys and semimetals, every crystal of over 24 atoms, and those with Pr, Nd or a noble gas.", "properties": {"valence offset": {"bar": "missed, with a mean error in a change of 0.92 eV, against a bar of 0.35 and 1.76 for predicting no change", "least_change_taken_as_resolved": "0.95 eV"}, "conduction offset": {"bar": "missed, with a mean error in a change of 0.70 eV, against a bar of 0.35 and 1.42 for predicting no change", "least_change_taken_as_resolved": "0.95 eV"}}}, "known_limit": "Our DFT code often warns that a k-mesh, which is shifted off Γ, lacks the crystal's symmetry. For 107 bulk crystals with that warning, the HSE06 gaps were within 0.1 eV of VASP's. Its effect on the slabs is untested.", "warnings": ["Nothing tests how far the two crystals would react in time, or whether this interface could be grown. Other faces, endings or oxygen contents can give very different values."], "substrate": {"formula": "Ba3Nb2O8", "space_group": "R-3m", "lattice_lengths_A": [6.006, 6.006, 21.349], "face": "(01-15)", "cells_in_the_ending": 1, "outer_planes_before_relaxing": "O₃, O at 0.8 Å, Ba₃Nb₂ at 1.3 Å, O at 1.9 Å", "on_the_relaxed_bare_face": "each element's outermost atom lies at a depth of 0.0 Å for O, 1.1 Å for Ba and 1.2 Å for Nb", "hse06_gap_eV": 6.19, "r2scan_rvv10_gap_without_spin_orbit_coupling_eV": 5.24, "spin_orbit_coupling_included": true, "bare_ionisation_energy_eV": 7.46, "bare_electron_affinity_eV": 1.27}, "film": {"formula": "CuInTe2", "space_group": "I-42d", "lattice_lengths_A": [6.209, 6.209, 12.407], "face": "(103)", "cells_in_the_ending": 1, "outer_planes_before_relaxing": "Te, In at 0.3 Å, Te at 0.7 Å, In at 1.2 Å", "on_the_relaxed_bare_face": "each element's outermost atom lies at a depth of 0.0 Å for Te, 1.1 Å for In and 2.2 Å for Cu", "note": "The lattice lengths are the unstrained crystal's, and the bare levels the strained film's.", "hse06_gap_eV": 0.83, "r2scan_rvv10_gap_without_spin_orbit_coupling_eV": 0.46, "spin_orbit_coupling_included": true, "bare_ionisation_energy_eV": 5.24, "bare_electron_affinity_eV": 4.41}, "fit": "1 cell of CuInTe₂(103) on 1 of Ba₃Nb₂O₈(01-15), with [010] along [2-1-10], in 67.4 Å² and 134 atoms; the film is strained by +0.2% and −3.3% in the plane and +1.8% along its normal", "values": {"valence_offset_eV": 3.61, "conduction_offset_eV": -1.75, "work_of_separation_J_per_m2": 0.8, "shortest_distance_across_A": 2.18, "interface_dipole_eV": 1.38, "alignment": "straddling (type I), with the lower conduction edge in CuInTe₂ and the higher valence edge in CuInTe₂"}, "standard_errors": {"work_of_separation_J_per_m2": 0.01, "valence_offset_eV": 0.08, "conduction_offset_eV": 0.08, "interface_dipole_eV": 0.17, "shortest_distance_across_A": 0.14}, "definitions": {"valence_offset_eV": "The film's valence edge less the substrate's.", "conduction_offset_eV": "The film's conduction edge less the substrate's.", "work_of_separation_J_per_m2": "The energy to part the interface into two relaxed slabs, with the film still strained.", "shortest_distance_across_A": "The shortest distance between an atom of the substrate and one of the film.", "interface_dipole_eV": "How far joining raises the film's levels against the substrate's, from where a common vacuum level puts them.", "standard_errors": "Rough allowances for tied endings, a field in a slab, charge in r²SCAN's bands or a semimetal's gap on the k-mesh. They aren't statistical, and leave out the method's own error."}, "search": ["the learned potential PET-MAD, with D3's dispersion, relaxed 32 placings of 2 pairs of endings, and has a work of separation of 0.79 J/m² for this one", "Ba₃Nb₂O₈ ends, before relaxing and in one cell of its face, in O₃, O at 0.8 Å, Ba₃Nb₂ at 1.3 Å, O at 1.9 Å", "CuInTe₂ ends, before relaxing and in one cell of its face, in Te, In at 0.3 Å, Te at 0.7 Å, In at 1.2 Å"], "other_endings": ["in the same DFT with CuInTe₂ ending in Cu, Te at 0.4 Å, Cu at 0.9 Å, Te at 1.4 Å, which ranks 0.02 J/m² behind: valence offset +3.44 eV, conduction offset −1.92 eV, dipole +1.04 eV and work of separation 0.78 J/m², with a bare ionisation energy of 5.07 eV for CuInTe₂ and Cu–O nearest across (its joined cell's furthest atom, of Cu, moved 1.20 Å)", "another pair of endings ties with the first, in this ranking or in the potential's alone, so its values could have come first"], "bonding": "shortest distance across 2.18 Å (In–O, the film's atom first); contacts within 1.17 times their covalent radii and 0.7 Å of both atoms' shortest: In–O 3.0 per nm² at 2.18–2.19 Å, Te–Ba 4.5 per nm² at 3.43–3.68 Å", "structure": {"cell_A": [[6.006, 0.0, 0.0], [-3.003, 11.216, 0.0], [0.0, 0.0, 57.6]], "symbols": "O O O O Nb Ba Ba Ba Nb O O O O O O O O Nb Ba Ba Ba Nb O O O O O O O O Nb Ba Ba Ba Nb O O O O O O O O Nb Ba Ba Ba Nb O O O O O O O O Nb Ba Ba Ba Nb O O O O O O O O Nb Ba Ba Ba Nb O O O O Cu Te Cu Te In Te In Te Cu Te Cu Te In Te In Te Cu Te Cu Te In Te In Te Cu Te Cu Te In Te In Te Cu Te Cu Te In Te In Te Cu Te Cu Te In Te In Te Cu Te Cu Te In Te In Te", "substrate_atoms": 78, "positions_from_the_learned_potential_A": [[5.45, 1.07, 6.73], [1.7, 4.22, 7.18], [4.57, 4.5, 6.92], [2.74, 9.28, 7.37], [0.09, 4.66, 7.92], [3.07, 6.52, 7.79], [3.32, 2.29, 7.82], [0.1, 9.06, 8.11], [2.98, 11.06, 7.94], [0.21, 6.5, 8.25], [4.76, 0.2, 9.29], [1.75, 0.11, 8.53], [-0.26, 3.8, 9.53], [2.9, 5.46, 10.05], [-1.63, 8.28, 9.97], [1.3, 8.54, 10.31], [2.93, 2.38, 10.57], [2.97, 8.65, 11.13], [-0.05, 10.88, 11.25], [-0.02, 6.32, 11.21], [-0.03, 1.91, 11.23], [2.99, 4.1, 11.29], [3.2, 10.38, 11.77], [1.5, 4.31, 12.35], [4.51, 4.31, 12.35], [3.0, 7.5, 12.56], [-0.0, 9.22, 13.2], [4.51, 1.2, 13.4], [1.5, 1.2, 13.4], [-0.0, 6.31, 14.0], [3.0, 1.47, 14.44], [-0.0, 3.65, 14.52], [3.0, 10.37, 14.53], [3.0, 5.88, 14.54], [0.0, 8.05, 14.62], [3.0, 3.21, 15.06], [-1.51, 8.33, 15.65], [1.51, 8.33, 15.65], [3.0, 0.3, 15.86], [-0.0, 2.03, 16.5], [1.51, 5.22, 16.7], [4.5, 5.22, 16.7], [3.0, 10.33, 17.3], [-0.0, 5.49, 17.74], [3.0, 7.67, 17.82], [3.0, 3.18, 17.83], [0.0, 9.9, 17.84], [0.0, 0.86, 17.92], [0.0, 7.23, 18.36], [4.5, 1.13, 18.95], [1.51, 1.13, 18.95], [0.0, 4.32, 19.16], [3.0, 6.05, 19.8], [-1.5, 9.24, 20.0], [1.5, 9.24, 20.0], [2.9, 3.14, 20.6], [3.01, 9.45, 21.06], [3.0, 0.44, 21.09], [0.01, 7.12, 21.03], [0.01, 2.72, 21.15], [3.02, 4.88, 21.22], [-2.85, 11.17, 21.82], [1.51, 5.11, 22.29], [4.63, 5.03, 22.13], [3.08, 8.02, 22.21], [0.52, 10.1, 23.08], [4.17, 2.11, 23.22], [1.22, 2.23, 24.05], [0.06, 7.23, 23.78], [2.98, 2.6, 24.54], [-0.1, 4.61, 24.38], [5.6, 0.14, 24.57], [2.77, 7.03, 24.5], [-0.15, 8.97, 24.35], [3.1, 4.4, 24.82], [-1.91, 9.29, 24.72], [1.06, 9.21, 25.78], [3.73, 1.72, 26.04], [3.05, 1.14, 49.96], [-1.55, 10.8, 50.87], [-0.29, 9.05, 49.53], [-1.56, 6.89, 49.93], [-0.26, 4.92, 48.66], [4.63, 2.33, 48.55], [0.36, 0.08, 48.37], [1.7, 9.04, 47.95], [3.43, 7.07, 47.56], [1.95, 4.97, 46.98], [3.16, 2.75, 46.48], [1.69, 0.72, 45.98], [0.24, 9.64, 45.64], [-1.52, 7.49, 45.22], [0.22, 5.34, 44.78], [4.71, 3.01, 44.46], [0.22, 1.02, 43.9], [1.93, 10.08, 43.46], [3.23, 7.92, 43.03], [1.71, 5.93, 42.47], [3.23, 3.6, 42.15], [1.49, 1.45, 41.71], [0.22, 10.52, 41.28], [-1.3, 8.19, 40.95], [0.22, 6.2, 40.4], [-1.08, 4.04, 39.96], [0.22, 1.88, 39.52], [1.71, 11.11, 38.97], [3.23, 8.78, 38.64], [1.49, 6.63, 38.21], [3.22, 4.48, 37.77], [1.71, 2.15, 37.45], [3.22, 0.16, 36.9], [-1.08, 9.22, 36.45], [0.22, 7.06, 36.02], [-1.29, 5.07, 35.47], [0.23, 2.75, 35.14], [4.49, 0.59, 34.71], [3.22, 9.66, 34.27], [1.71, 7.33, 33.95], [3.22, 5.34, 33.39], [1.93, 3.18, 32.95], [3.23, 1.02, 32.52], [-1.26, 10.24, 32.02], [0.19, 7.86, 31.67], [-1.51, 5.69, 31.22], [0.29, 3.6, 30.66], [4.69, 1.3, 30.4], [-2.81, 10.5, 30.03], [2.02, 8.29, 29.6], [3.21, 6.07, 29.01], [1.64, 4.17, 28.25], [3.12, 1.82, 28.11], [-1.67, 10.94, 27.8], [0.1, 8.8, 27.68], [-1.11, 6.42, 27.13]], "relaxed_positions_A": [[5.45, 1.07, 6.73], [1.7, 4.22, 7.18], [4.57, 4.5, 6.92], [2.74, 9.28, 7.37], [0.09, 4.66, 7.92], [3.07, 6.52, 7.79], [3.32, 2.29, 7.82], [0.1, 9.06, 8.11], [2.98, 11.06, 7.94], [0.21, 6.5, 8.25], [4.76, 0.2, 9.29], [1.75, 0.11, 8.53], [-0.26, 3.8, 9.53], [2.9, 5.46, 10.05], [-1.63, 8.28, 9.97], [1.3, 8.54, 10.31], [2.93, 2.38, 10.57], [2.97, 8.65, 11.13], [-0.05, 10.88, 11.25], [-0.02, 6.32, 11.21], [-0.03, 1.91, 11.23], [2.99, 4.1, 11.29], [3.2, 10.38, 11.77], [1.5, 4.31, 12.35], [4.51, 4.31, 12.35], [3.0, 7.5, 12.56], [0.0, 9.22, 13.2], [4.51, 1.2, 13.4], [1.5, 1.2, 13.4], [0.0, 6.31, 14.0], [3.0, 1.47, 14.44], [0.0, 3.65, 14.52], [3.0, 10.37, 14.53], [3.0, 5.88, 14.54], [0.0, 8.05, 14.62], [3.0, 3.21, 15.06], [-1.51, 8.33, 15.65], [1.51, 8.33, 15.65], [3.0, 0.3, 15.86], [0.0, 2.03, 16.5], [1.51, 5.22, 16.7], [4.5, 5.22, 16.7], [3.0, 10.33, 17.3], [0.0, 5.49, 17.74], [3.0, 7.67, 17.82], [3.0, 3.18, 17.83], [0.0, 9.9, 17.84], [0.0, 0.86, 17.92], [0.0, 7.23, 18.36], [4.5, 1.13, 18.95], [1.51, 1.13, 18.95], [0.0, 4.32, 19.16], [3.0, 6.05, 19.8], [-1.5, 9.24, 20.0], [1.5, 9.24, 20.0], [2.9, 3.15, 20.58], [3.01, 9.45, 21.06], [2.99, 0.44, 21.11], [0.0, 7.13, 21.06], [0.01, 2.74, 21.18], [3.01, 4.88, 21.22], [-2.84, 11.17, 21.8], [1.49, 5.09, 22.26], [4.63, 5.01, 22.12], [3.09, 8.0, 22.19], [0.55, 10.01, 23.01], [4.13, 2.09, 23.19], [1.22, 2.23, 24.07], [0.05, 7.2, 23.79], [2.98, 2.61, 24.54], [-0.1, 4.6, 24.39], [5.58, 0.15, 24.56], [2.76, 7.05, 24.53], [-0.14, 8.95, 24.34], [3.11, 4.41, 24.76], [-1.89, 9.31, 24.66], [1.09, 9.22, 25.75], [3.77, 1.77, 26.03], [3.09, 1.15, 49.95], [-1.5, 10.81, 50.86], [-0.24, 9.06, 49.51], [-1.52, 6.9, 49.92], [-0.22, 4.92, 48.65], [4.67, 2.34, 48.54], [0.4, 0.08, 48.36], [1.74, 9.04, 47.93], [3.47, 7.07, 47.55], [1.99, 4.97, 46.97], [3.2, 2.76, 46.47], [1.73, 0.73, 45.97], [0.29, 9.64, 45.63], [-1.47, 7.49, 45.2], [0.26, 5.34, 44.77], [4.75, 3.01, 44.44], [0.26, 1.03, 43.89], [1.97, 10.08, 43.45], [3.27, 7.92, 43.01], [1.75, 5.94, 42.46], [3.27, 3.61, 42.13], [1.53, 1.46, 41.7], [0.26, 10.52, 41.26], [-1.25, 8.19, 40.94], [0.26, 6.21, 40.39], [-1.03, 4.05, 39.95], [0.26, 1.89, 39.51], [1.75, 11.12, 38.96], [3.27, 8.79, 38.63], [1.53, 6.64, 38.2], [3.26, 4.49, 37.76], [1.75, 2.16, 37.44], [3.27, 0.17, 36.88], [-1.03, 9.23, 36.44], [0.26, 7.07, 36.01], [-1.25, 5.08, 35.45], [0.27, 2.75, 35.13], [4.53, 0.6, 34.7], [3.26, 9.67, 34.26], [1.75, 7.34, 33.93], [3.27, 5.35, 33.38], [1.97, 3.19, 32.94], [3.27, 1.03, 32.5], [-1.22, 10.26, 31.99], [0.22, 7.88, 31.65], [-1.48, 5.7, 31.2], [0.33, 3.62, 30.67], [4.75, 1.3, 30.41], [-2.75, 10.52, 29.99], [2.05, 8.32, 29.58], [3.22, 6.09, 29.0], [1.68, 4.18, 28.23], [3.18, 1.85, 28.13], [-1.63, 10.98, 27.76], [0.13, 8.84, 27.68], [-1.08, 6.47, 27.13]], "largest_force_eV_per_A": 0.079}, "run_times": ["structure search with the learned potential PET-MAD and D3 (134 atoms): 335 s on 16 vCPUs (AMD EPYC).", "r²SCAN+rVV10 potentials and edges of a bulk crystal in our DFT code, 2 runs (8 to 13 atoms): 6 to 7 s each on 16 vCPUs (AMD EPYC).", "HSE06 band edges of a bulk crystal in our DFT code, 2 runs (8 to 13 atoms): 11 to 14 s each on 16 vCPUs (AMD EPYC).", "r²SCAN+rVV10 relaxation of a slab in our DFT code, 5 runs (56 to 134 atoms): 105 to 764 s each on 16 vCPUs (Intel Xeon).", "r²SCAN+rVV10 single point of a slab in our DFT code, 5 runs (56 to 134 atoms): 34 to 300 s each on 16 vCPUs (Intel Xeon)."]}